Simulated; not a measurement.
{"formula": "Ca2WN3", "space_group": "P-1", "property": "effective masses", "method": {"name": "r²SCAN without spin–orbit coupling or phonons, as the bare bands' conductivity masses, averaged over each edge's carriers at 300 K", "program": "The DFT code and BoltzTraP2 26.3.1", "known_error": "In our tests against HSE06 with spin–orbit coupling, r²SCAN's mean masses were 8% off for the electrons of 12 semiconductors and 13% off for the holes of nine, which were mostly too light."}, "notes": ["A carrier's mass is the harmonic mean over directions.", "The distance to the next band is the least at one k-point, among the states within 0.1 eV of the edge.", "Coordinates of k are in the reciprocal axes of the conventional cell.", "The remaining notes are on the crystal's structure and ground state.", "The gap in r²SCAN is typically 20 to 30% too narrow, by our tests."], "caution": "Some of these results are doubtful; see the notes after them.", "values": {"electron_mass_mₑ": 0.88, "electron_masses_by_direction_mₑ": {"at 20° from [1−1−1]": 0.7, "at 22° from a": 0.99, "at 20° from [11−1]": 1.1}, "electron_density_of_states_mass_mₑ": 1.4, "effective_density_of_conduction_states_at_300_K_per_cm3": 4.1e+19, "conduction_bottom_at": "near k = (0.07, −0.29, 0.2)", "distance_to_the_next_conduction_band_eV": 0.65, "hole_mass_mₑ": 2.3, "hole_masses_by_direction_mₑ": {"at 15° from the normal to the bc plane": 1.1, "at 15° from c": 3.5, "at 17° from the normal to the ac plane": 10}, "hole_density_of_states_mass_mₑ": 4.0, "effective_density_of_valence_states_at_300_K_per_cm3": 2e+20, "valence_top_at": "near k = (−0.02, 0.38, 0.54)", "distance_to_the_next_valence_band_eV": 1.63}, "structure": {"cell": {"a": 5.725, "b": 5.878, "c": 6.563, "alpha": 73.29, "beta": 69.71, "gamma": 63.51}, "sites": [["Ca", "2i", 0.0854, 0.195, 0.1843], ["Ca", "2i", 0.3549, 0.5631, 0.279], ["W", "2i", 0.3395, 0.0656, 0.6982], ["N", "2i", 0.0691, 0.3751, 0.7693], ["N", "2i", 0.3168, 0.8863, 0.4863], ["N", "2i", 0.4191, 0.82, 0.9334]], "relaxed_in": "r²SCAN", "starting_structure": "a guess, made by putting other elements into another crystal's structure, and relaxing or resizing it with learned potentials"}, "ground_state": {"method": "r²SCAN", "program": "dft", "energy_above_hull_meV_per_atom": 99, "magnetic_order": "none"}, "notes_on_the_results": {"notes": ["HSE06 puts the valence top at zone-boundary point k = (0, 0.5, 0.5), so the holes' masses may differ from these."]}, "run_times": {"this_property": ["r²SCAN single point with band energies, 5 runs (12 atoms, 48 k-points): from 7 s to 10 s (both of those: bands at 320 k-points) on 16 vCPUs (AMD EPYC), summing to 42 s.", "r²SCAN single point with band energies (12 atoms, 48 k-points, bands at 2 k-points): 9 s on 4 vCPUs (AMD EPYC).", "BoltzTraP2, band interpolation and Boltzmann transport (12 atoms, 3 bands, 641 irreducible k-points): 7 s on 4 vCPUs (AMD EPYC).", "Together these used 12 vCPU-minutes."]}}